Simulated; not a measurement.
{"series": "Thermal ALD on Mo(321) from MoF6", "what_changes": "the co-reactant", "about": "These values are gathered from the members' own records, and the series may have further members that aren't given here. A pair of members is compared in the methods that have both. The methods disagree on it if two put it in opposite orders, each by more than any stated margin, and it's otherwise too close to tell if one is within that margin. Signs are counted likewise. A percentage is null where the mean size is within the margin. Agreement between methods doesn't show that they're right.", "quantities": [{"quantity": "the lowest temperature at which the film grows, limited or not, in K", "methods_and_checks": ["Our own mean-field simulations of thermal ALD on one face of the film, every 25 °C from 50 to 650 °C, with rate constants from plane-wave DFT: rev-vdW-DF2's structures and vibrations, and each functional's single points. Doses are 10 Pa of the precursor for 2 s and 100 Pa of each co-reactant for 10 s. optB88-vdW is close kin to rev-vdW-DF2, and RPBE has no dispersion, which can give a molecule a false barrier to landing. The model has only the film's own surface and buries free carbon only where a quantity says so, so it can miss the decomposition that ends a real window. It assumes that by-products never return, so that an uphill cycle can run, that a dose of Si or B limits itself, and that just one layer of a compound film can react in a cycle, and mixes freely. It also assumes that H and a co-reactant's own species don't crowd the precursor's, though in DFT's layers they do. Many windows rest on that, so a note gives rev-vdW-DF2's value with shared crowding where it differs. Each cycle has its own list of steps, whose choice can change a carbon-bearing precursor's growth hundreds of times, and decide whether there is any. A full layer can jam, since a step's products need their whole size in it, which can give a false lack of growth. Growth can be very sensitive to those sizes: making one residue 7% smaller cut one cycle's a hundredfold, and giving fragments that differ only in H their own sizes, in place of one, moved some onsets by over 200 K, in several functionals alike. Growth counts as the film's where it's near its composition, the precursor doesn't go on depositing with its residues, and no one foreign solid stays favoured, with over one atom a nm² of its foreign elements on the face, through all the doses (in unlimited growth, the precursor's) of the last cycle, or of most of the last ones where they swing. One usually is after some dose, so a real film may be impure. Growth doesn't count as self-limited where a longer dose of the precursor, or of a co-reactant with Al or Zn, was found to raise the deposit steeply, to several layers. All four functionals put every checked deposition from a halide, a carbonyl or RuO4 too far uphill, by about half of its enthalpy's mean size, so a lack of growth, or etching, may be false even where they agree. This model missed our pass mark against published processes (70% of each outcome right, and temperatures within 50 K, better than guessing their median and 75% in order). So did an earlier version, whose cases guided its changes. It ran at its own doses, on flat faces, and is fitted to no case, but wasn't built blind to any. Growth counted, self-limited or not, at any temperature that the paper tried, unless one foreign solid stayed favoured. The figures are rev-vdW-DF2's. Its new cases are too few for a pass. Of 6 processes that grew the metal, it grew it in 3, but all of those are just old cases with one more dose. In 6 that grew an oxide or a nitride, it grew no metal, but nothing else either. For 7 precursors, its temperatures of decomposition were a mean 219 K from the published ones (42% of the absolute temperature; +162 K with its sign), or 120 K (23%; +40 K) if their carbon can become graphite, against 85 K for guessing their median. Many of the published ones are only upper bounds, and one is disputed. On the old cases, which are no test of the changes, it grew the metal in 19 of the 24 that did (RPBE in 4, and rev-vdW-DF2 in 2 if every adsorbate crowds every other), and wrongly in 3 of the 11 that didn't. It was off by 78 K (16%; +58 K) in 18 lowest reported temperatures of growth, against 47 K for guessing, and by 267 K (50%; +255 K) in 8 of decomposition, or 126 K (24%; +37 K) with graphite, against 86 K. Temperatures outside 50 to 650 °C count as those ends, and without graphite 9 of the 15 precursors didn't decompose below 650 °C. Most of the processes that grew the metal burn the ligands of Ru, Rh or Ir, and none confirms the model's growth from a chloride, or of a silicide or an aluminide. The model also missed our pass mark on published processes for Co, Cu, Ni, Pt, W and four nitrides, with no silicide or aluminide among them. They were listed beforehand, but the model was then changed after runs on closely related cycles, and a few weren't calculated. In rev-vdW-DF2 it grew the metal in 13 of 15 that did (7 if every adsorbate crowds every other, and 4 in RPBE), though two of those were only a Cu precursor's own decomposition. The count stayed at 13 until more of nitrogen's steps were added, which made it 14, but that came after these results had been seen, so the gain is no test. It grew the metal in just 2 of 12 more that had been set aside as poorer tests. It grew a conducting nitride in 2 of 10 that did, and only from 450 °C. Of 28 that gave an oxide, another nitride or nothing, it wrongly grew the conductor in 11 (4 with that crowding), and nothing in 14. With O₂ or O₃ as the only co-reactant, all 12 processes of Co, Cu, Ni and W really gave oxides, but it gave the metal in 7. It was off by a mean 122 K (23% of the absolute temperature; +89 K with its sign) in 11 lowest reported temperatures of growth, most of all on the nitrides, against 79 K for guessing their median. In 11 temperatures of decomposition, many only bounds and none on Cu or Ni, it was off by 264 K (51%; +264 K), or 135 K (26%; +84 K) with graphite, against 66 K. Those figures count as 650 °C the 2 that didn't grow below that, and the 7 that didn't decompose (1 with graphite)."], "members": [{"member": "Al(CH3)3", "note": "None up to 923 K in rev-vdW-DF2, r²SCAN+rVV10, optB88-vdW and RPBE. The cycles already deposit from 323 K in r²SCAN+rVV10 (solid C) and 448 K in RPBE (solid C), and only the favouring of that solid keeps this from counting. How much of it would form wasn't calculated. In the model all sites are alike, and each fragment and top has the best place that was found, so on this face every site can act as the step's edge, and the terraces have no paths of their own. AlF or AlF3 or MoF4 leaves as fast as its vapour pressure in the model allows at 425 to 600 °C in r²SCAN+rVV10; 150 °C in optB88-vdW; 175 °C in RPBE. That rate is an upper bound, and the pressure can be several powers of ten off, so any etching, onset or end of growth there is unsure. Such swings need the model's uniform layer, and may not be real. Near or below the simulated amounts of C*, DFT's layers rebuild the face or react, so their saturation is unsure, and a real face may go on reacting."}, {"member": "B2H6", "note": "Perhaps lower in rev-vdW-DF2. With shared crowding, 548 K. The cycles already deposit from 323 K in optB88-vdW (solid MoB), and only the favouring of that solid keeps this from counting. How much of it would form wasn't calculated. At 250 °C rev-vdW-DF2 favours solid MoF3 after MoF6, by 0.09 eV an atom; and B after B2H6, by 2.25 eV an atom. The model keeps such atoms on top, for another dose to remove, so a real film may be less pure, or that solid. In the model all sites are alike, and each fragment and top has the best place that was found, so on this face every site can act as the step's edge, and the terraces have no paths of their own. MoF5 leaves as fast as its vapour pressure in the model allows at 50 to 75 °C in r²SCAN+rVV10; 50 °C in optB88-vdW. That rate is an upper bound, and the pressure can be several powers of ten off, so any etching, onset or end of growth there is unsure. Up to 400 °C the film is etched as MoF4 in only some functionals (400 °C in RPBE), so that may be their error. Near or below the simulated amounts of B*, DFT's layers rebuild the face or react, so their saturation is unsure, and a real face may go on reacting.", "rev-vdW-DF2": 323.0, "r²SCAN+rVV10": 423.0, "optB88-vdW": 373.0, "RPBE": 373.0}, {"member": "CH3OH", "note": "None up to 923 K in rev-vdW-DF2, r²SCAN+rVV10, optB88-vdW and RPBE. In the model all sites are alike, and each fragment and top has the best place that was found, so on this face every site can act as the step's edge, and the terraces have no paths of their own. Up to 400 °C the film is etched as MoF5 in only some functionals (250 to 375 °C in RPBE), so that may be their error. Up to 400 °C the film is etched as MoF4 in only some functionals (400 °C in RPBE), so that may be their error."}, {"member": "H2", "note": "None up to 923 K in RPBE. With shared crowding, 673 K. At 375 °C rev-vdW-DF2 favours solid MoF3 after MoF6, by 0.12 eV an atom. The model keeps such atoms on top, for another dose to remove, so a real film may be less pure, or that solid. In the model all sites are alike, and each fragment and top has the best place that was found, so on this face every site can act as the step's edge, and the terraces have no paths of their own. Up to 400 °C the film is etched as MoF5 in only some functionals (200 to 375 °C in RPBE), so that may be their error. Up to 400 °C the film is etched as MoF4 in only some functionals (400 °C in RPBE), so that may be their error.", "rev-vdW-DF2": 598.0, "r²SCAN+rVV10": 648.0, "optB88-vdW": 648.0}, {"member": "H2O", "note": "None up to 923 K in rev-vdW-DF2, r²SCAN+rVV10, optB88-vdW and RPBE. In the model all sites are alike, and each fragment and top has the best place that was found, so on this face every site can act as the step's edge, and the terraces have no paths of their own. At 225 °C in RPBE the cycles don't settle, but swing, and their mean is given. Such swings need the model's uniform layer, and may not be real. Up to 400 °C the film is etched as MoF5 in only some functionals (250 to 375 °C in RPBE), so that may be their error. Up to 400 °C the film is etched as MoF4 in only some functionals (400 °C in RPBE), so that may be their error. Near or below the simulated amounts of O*, DFT's layers rebuild the face or react, so their saturation is unsure, and a real face may go on reacting."}, {"member": "HCOOH", "note": "None up to 923 K in rev-vdW-DF2, r²SCAN+rVV10, optB88-vdW and RPBE. In the model all sites are alike, and each fragment and top has the best place that was found, so on this face every site can act as the step's edge, and the terraces have no paths of their own."}, {"member": "N2H4", "note": "None up to 923 K in RPBE. With shared crowding, 748 K. At 400 °C rev-vdW-DF2 favours solid MoF3 after MoF6, by 0.12 eV an atom; and MoN after N2H4, by 0.17 eV an atom. The model keeps such atoms on top, for another dose to remove, so a real film may be less pure, or that solid. In the model all sites are alike, and each fragment and top has the best place that was found, so on this face every site can act as the step's edge, and the terraces have no paths of their own. Whether the film grows up to 400 °C in rev-vdW-DF2 is reversed if a metal atom can join or leave the film with one halogen, as at a kink. Near or below the simulated amounts of N*, DFT's layers rebuild the face or react, so their saturation is unsure, and a real face may go on reacting.", "rev-vdW-DF2": 673.0, "r²SCAN+rVV10": 748.0, "optB88-vdW": 723.0}, {"member": "NH3", "note": "None up to 923 K in RPBE. With shared crowding, 773 K. At 425 °C rev-vdW-DF2 favours solid Mo2N after NH3, by 0.04 eV an atom. The model keeps such atoms on top, for another dose to remove, so a real film may be less pure, or that solid. In the model all sites are alike, and each fragment and top has the best place that was found, so on this face every site can act as the step's edge, and the terraces have no paths of their own. Up to 400 °C the film is etched as MoF4 in only some functionals (400 °C in RPBE), so that may be their error. Near or below the simulated amounts of N*, DFT's layers rebuild the face or react, so their saturation is unsure, and a real face may go on reacting.", "rev-vdW-DF2": 698.0, "r²SCAN+rVV10": 723.0, "optB88-vdW": 723.0}, {"member": "Si2H6", "note": "Perhaps lower in rev-vdW-DF2, optB88-vdW and RPBE. With shared crowding, 748 K. The cycles already deposit from 323 K in r²SCAN+rVV10 (solid Mo5Si3), and only the favouring of that solid keeps this from counting. How much of it would form wasn't calculated. At 225 °C rev-vdW-DF2 favours solid MoF3 after MoF6, by 0.09 eV an atom; and MoSi2 after Si2H6, by 1.07 eV an atom. The model keeps such atoms on top, for another dose to remove, so a real film may be less pure, or that solid. In the model all sites are alike, and each fragment and top has the best place that was found, so on this face every site can act as the step's edge, and the terraces have no paths of their own. MoF4 or MoF5 leaves as fast as its vapour pressure in the model allows at 50 to 75 and 200 °C in r²SCAN+rVV10; 50 °C in optB88-vdW. That rate is an upper bound, and the pressure can be several powers of ten off, so any etching, onset or end of growth there is unsure. Up to 400 °C the film is etched as MoF4 in only some functionals (400 °C in RPBE), so that may be their error.", "rev-vdW-DF2": 323.0, "r²SCAN+rVV10": 348.0, "optB88-vdW": 323.0, "RPBE": 323.0}, {"member": "SiH4", "note": "Perhaps lower in rev-vdW-DF2, optB88-vdW and RPBE. With shared crowding, 723 K. The cycles already deposit from 323 K in r²SCAN+rVV10 (solid Mo5Si3), and only the favouring of that solid keeps this from counting. How much of it would form wasn't calculated. At 225 °C rev-vdW-DF2 favours solid MoF3 after MoF6, by 0.09 eV an atom; and MoSi2 after SiH4, by 1.07 eV an atom. The model keeps such atoms on top, for another dose to remove, so a real film may be less pure, or that solid. In the model all sites are alike, and each fragment and top has the best place that was found, so on this face every site can act as the step's edge, and the terraces have no paths of their own. MoF4 or MoF5 leaves as fast as its vapour pressure in the model allows at 50 to 75 and 200 °C in r²SCAN+rVV10; 50 °C in optB88-vdW. That rate is an upper bound, and the pressure can be several powers of ten off, so any etching, onset or end of growth there is unsure. Up to 400 °C the film is etched as MoF4 in only some functionals (400 °C in RPBE), so that may be their error.", "rev-vdW-DF2": 323.0, "r²SCAN+rVV10": 348.0, "optB88-vdW": 323.0, "RPBE": 323.0}], "agreement": {"margin": 25.0, "all methods but RPBE": {"on_each_member's_sign": {"agree": 6, "disagree": 0}, "on_each_pair's_order": {"agree": 11, "disagree": 0, "too_close_to_tell": 4}}, "all methods": {"on_each_member's_sign": {"agree": 6, "disagree": 0}, "on_each_pair's_order": {"agree": 11, "disagree": 0, "too_close_to_tell": 4}}, "r²SCAN+rVV10 against rev-vdW-DF2": {"on_each_member's_sign": {"agree": 6, "disagree": 0}, "on_each_pair's_order": {"agree": 11, "disagree": 0, "too_close_to_tell": 4}, "mean_difference": 50.0, "mean_absolute_difference_as_percent_of_the_mean_size": 10.2, "mean_absolute_difference_in_changes_between_members_as_percent_of_their_mean_size": 17.2}, "optB88-vdW against rev-vdW-DF2": {"on_each_member's_sign": {"agree": 6, "disagree": 0}, "on_each_pair's_order": {"agree": 11, "disagree": 0, "too_close_to_tell": 4}, "mean_difference": 29.2, "mean_absolute_difference_as_percent_of_the_mean_size": 6.0, "mean_absolute_difference_in_changes_between_members_as_percent_of_their_mean_size": 13.3}, "RPBE against rev-vdW-DF2": {"on_each_member's_sign": {"agree": 3, "disagree": 0}, "on_each_pair's_order": {"agree": 0, "disagree": 0, "too_close_to_tell": 3}, "mean_difference": 16.7, "mean_absolute_difference_as_percent_of_the_mean_size": 5.2, "mean_absolute_difference_in_changes_between_members_as_percent_of_their_mean_size": null}}}, {"quantity": "the width of the film's window of self-limited growth up to 400 °C, in K (25 for each temperature in it)", "methods_and_checks": ["Our own mean-field simulations of thermal ALD on one face of the film, every 25 °C from 50 to 650 °C, with rate constants from plane-wave DFT: rev-vdW-DF2's structures and vibrations, and each functional's single points. Doses are 10 Pa of the precursor for 2 s and 100 Pa of each co-reactant for 10 s. optB88-vdW is close kin to rev-vdW-DF2, and RPBE has no dispersion, which can give a molecule a false barrier to landing. The model has only the film's own surface and buries free carbon only where a quantity says so, so it can miss the decomposition that ends a real window. It assumes that by-products never return, so that an uphill cycle can run, that a dose of Si or B limits itself, and that just one layer of a compound film can react in a cycle, and mixes freely. It also assumes that H and a co-reactant's own species don't crowd the precursor's, though in DFT's layers they do. Many windows rest on that, so a note gives rev-vdW-DF2's value with shared crowding where it differs. Each cycle has its own list of steps, whose choice can change a carbon-bearing precursor's growth hundreds of times, and decide whether there is any. A full layer can jam, since a step's products need their whole size in it, which can give a false lack of growth. Growth can be very sensitive to those sizes: making one residue 7% smaller cut one cycle's a hundredfold, and giving fragments that differ only in H their own sizes, in place of one, moved some onsets by over 200 K, in several functionals alike. Growth counts as the film's where it's near its composition, the precursor doesn't go on depositing with its residues, and no one foreign solid stays favoured, with over one atom a nm² of its foreign elements on the face, through all the doses (in unlimited growth, the precursor's) of the last cycle, or of most of the last ones where they swing. One usually is after some dose, so a real film may be impure. Growth doesn't count as self-limited where a longer dose of the precursor, or of a co-reactant with Al or Zn, was found to raise the deposit steeply, to several layers. All four functionals put every checked deposition from a halide, a carbonyl or RuO4 too far uphill, by about half of its enthalpy's mean size, so a lack of growth, or etching, may be false even where they agree. This model missed our pass mark against published processes (70% of each outcome right, and temperatures within 50 K, better than guessing their median and 75% in order). So did an earlier version, whose cases guided its changes. It ran at its own doses, on flat faces, and is fitted to no case, but wasn't built blind to any. Growth counted, self-limited or not, at any temperature that the paper tried, unless one foreign solid stayed favoured. The figures are rev-vdW-DF2's. Its new cases are too few for a pass. Of 6 processes that grew the metal, it grew it in 3, but all of those are just old cases with one more dose. In 6 that grew an oxide or a nitride, it grew no metal, but nothing else either. For 7 precursors, its temperatures of decomposition were a mean 219 K from the published ones (42% of the absolute temperature; +162 K with its sign), or 120 K (23%; +40 K) if their carbon can become graphite, against 85 K for guessing their median. Many of the published ones are only upper bounds, and one is disputed. On the old cases, which are no test of the changes, it grew the metal in 19 of the 24 that did (RPBE in 4, and rev-vdW-DF2 in 2 if every adsorbate crowds every other), and wrongly in 3 of the 11 that didn't. It was off by 78 K (16%; +58 K) in 18 lowest reported temperatures of growth, against 47 K for guessing, and by 267 K (50%; +255 K) in 8 of decomposition, or 126 K (24%; +37 K) with graphite, against 86 K. Temperatures outside 50 to 650 °C count as those ends, and without graphite 9 of the 15 precursors didn't decompose below 650 °C. Most of the processes that grew the metal burn the ligands of Ru, Rh or Ir, and none confirms the model's growth from a chloride, or of a silicide or an aluminide. The model also missed our pass mark on published processes for Co, Cu, Ni, Pt, W and four nitrides, with no silicide or aluminide among them. They were listed beforehand, but the model was then changed after runs on closely related cycles, and a few weren't calculated. In rev-vdW-DF2 it grew the metal in 13 of 15 that did (7 if every adsorbate crowds every other, and 4 in RPBE), though two of those were only a Cu precursor's own decomposition. The count stayed at 13 until more of nitrogen's steps were added, which made it 14, but that came after these results had been seen, so the gain is no test. It grew the metal in just 2 of 12 more that had been set aside as poorer tests. It grew a conducting nitride in 2 of 10 that did, and only from 450 °C. Of 28 that gave an oxide, another nitride or nothing, it wrongly grew the conductor in 11 (4 with that crowding), and nothing in 14. With O₂ or O₃ as the only co-reactant, all 12 processes of Co, Cu, Ni and W really gave oxides, but it gave the metal in 7. It was off by a mean 122 K (23% of the absolute temperature; +89 K with its sign) in 11 lowest reported temperatures of growth, most of all on the nitrides, against 79 K for guessing their median. In 11 temperatures of decomposition, many only bounds and none on Cu or Ni, it was off by 264 K (51%; +264 K), or 135 K (26%; +84 K) with graphite, against 66 K. Those figures count as 650 °C the 2 that didn't grow below that, and the 7 that didn't decompose (1 with graphite)."], "members": [{"member": "Al(CH3)3", "note": "In the model all sites are alike, and each fragment and top has the best place that was found, so on this face every site can act as the step's edge, and the terraces have no paths of their own. AlF or AlF3 or MoF4 leaves as fast as its vapour pressure in the model allows at 425 to 600 °C in r²SCAN+rVV10; 150 °C in optB88-vdW; 175 °C in RPBE. That rate is an upper bound, and the pressure can be several powers of ten off, so any etching, onset or end of growth there is unsure. Such swings need the model's uniform layer, and may not be real. Near or below the simulated amounts of C*, DFT's layers rebuild the face or react, so their saturation is unsure, and a real face may go on reacting.", "rev-vdW-DF2": 0.0, "r²SCAN+rVV10": 0.0, "optB88-vdW": 0.0, "RPBE": 0.0}, {"member": "B2H6", "note": "With shared crowding, 150 K. At 250 °C rev-vdW-DF2 favours solid MoF3 after MoF6, by 0.09 eV an atom; and B after B2H6, by 2.25 eV an atom. The model keeps such atoms on top, for another dose to remove, so a real film may be less pure, or that solid. In the model all sites are alike, and each fragment and top has the best place that was found, so on this face every site can act as the step's edge, and the terraces have no paths of their own. MoF5 leaves as fast as its vapour pressure in the model allows at 50 to 75 °C in r²SCAN+rVV10; 50 °C in optB88-vdW. That rate is an upper bound, and the pressure can be several powers of ten off, so any etching, onset or end of growth there is unsure. Up to 400 °C the film is etched as MoF4 in only some functionals (400 °C in RPBE), so that may be their error. Near or below the simulated amounts of B*, DFT's layers rebuild the face or react, so their saturation is unsure, and a real face may go on reacting.", "r²SCAN+rVV10": 275.0, "optB88-vdW": 325.0, "RPBE": 250.0}, {"member": "CH3OH", "note": "In the model all sites are alike, and each fragment and top has the best place that was found, so on this face every site can act as the step's edge, and the terraces have no paths of their own. Up to 400 °C the film is etched as MoF5 in only some functionals (250 to 375 °C in RPBE), so that may be their error. Up to 400 °C the film is etched as MoF4 in only some functionals (400 °C in RPBE), so that may be their error.", "rev-vdW-DF2": 0.0, "r²SCAN+rVV10": 0.0, "optB88-vdW": 0.0, "RPBE": 0.0}, {"member": "H2", "note": "With shared crowding, 25 K. At 375 °C rev-vdW-DF2 favours solid MoF3 after MoF6, by 0.12 eV an atom. The model keeps such atoms on top, for another dose to remove, so a real film may be less pure, or that solid. In the model all sites are alike, and each fragment and top has the best place that was found, so on this face every site can act as the step's edge, and the terraces have no paths of their own. Up to 400 °C the film is etched as MoF5 in only some functionals (200 to 375 °C in RPBE), so that may be their error. Up to 400 °C the film is etched as MoF4 in only some functionals (400 °C in RPBE), so that may be their error.", "rev-vdW-DF2": 100.0, "r²SCAN+rVV10": 50.0, "optB88-vdW": 50.0, "RPBE": 0.0}, {"member": "H2O", "note": "In the model all sites are alike, and each fragment and top has the best place that was found, so on this face every site can act as the step's edge, and the terraces have no paths of their own. At 225 °C in RPBE the cycles don't settle, but swing, and their mean is given. Such swings need the model's uniform layer, and may not be real. Up to 400 °C the film is etched as MoF5 in only some functionals (250 to 375 °C in RPBE), so that may be their error. Up to 400 °C the film is etched as MoF4 in only some functionals (400 °C in RPBE), so that may be their error. Near or below the simulated amounts of O*, DFT's layers rebuild the face or react, so their saturation is unsure, and a real face may go on reacting.", "rev-vdW-DF2": 0.0, "r²SCAN+rVV10": 0.0, "optB88-vdW": 0.0, "RPBE": 0.0}, {"member": "HCOOH", "note": "In the model all sites are alike, and each fragment and top has the best place that was found, so on this face every site can act as the step's edge, and the terraces have no paths of their own.", "rev-vdW-DF2": 0.0, "r²SCAN+rVV10": 0.0, "optB88-vdW": 0.0, "RPBE": 0.0}, {"member": "N2H4", "note": "With shared crowding, 0 K. At 400 °C rev-vdW-DF2 favours solid MoF3 after MoF6, by 0.12 eV an atom; and MoN after N2H4, by 0.17 eV an atom. The model keeps such atoms on top, for another dose to remove, so a real film may be less pure, or that solid. In the model all sites are alike, and each fragment and top has the best place that was found, so on this face every site can act as the step's edge, and the terraces have no paths of their own. Whether the film grows up to 400 °C in rev-vdW-DF2 is reversed if a metal atom can join or leave the film with one halogen, as at a kink. Near or below the simulated amounts of N*, DFT's layers rebuild the face or react, so their saturation is unsure, and a real face may go on reacting.", "rev-vdW-DF2": 25.0, "r²SCAN+rVV10": 0.0, "optB88-vdW": 0.0, "RPBE": 0.0}, {"member": "NH3", "note": "In the model all sites are alike, and each fragment and top has the best place that was found, so on this face every site can act as the step's edge, and the terraces have no paths of their own. Up to 400 °C the film is etched as MoF4 in only some functionals (400 °C in RPBE), so that may be their error. Near or below the simulated amounts of N*, DFT's layers rebuild the face or react, so their saturation is unsure, and a real face may go on reacting.", "rev-vdW-DF2": 0.0, "r²SCAN+rVV10": 0.0, "optB88-vdW": 0.0, "RPBE": 0.0}, {"member": "Si2H6", "note": "With shared crowding, 0 K. At 225 °C rev-vdW-DF2 favours solid MoF3 after MoF6, by 0.09 eV an atom; and MoSi2 after Si2H6, by 1.07 eV an atom. The model keeps such atoms on top, for another dose to remove, so a real film may be less pure, or that solid. In the model all sites are alike, and each fragment and top has the best place that was found, so on this face every site can act as the step's edge, and the terraces have no paths of their own. MoF4 or MoF5 leaves as fast as its vapour pressure in the model allows at 50 to 75 and 200 °C in r²SCAN+rVV10; 50 °C in optB88-vdW. That rate is an upper bound, and the pressure can be several powers of ten off, so any etching, onset or end of growth there is unsure. Up to 400 °C the film is etched as MoF4 in only some functionals (400 °C in RPBE), so that may be their error.", "rev-vdW-DF2": 375.0, "optB88-vdW": 375.0, "RPBE": 300.0}, {"member": "SiH4", "note": "With shared crowding, 0 K. At 225 °C rev-vdW-DF2 favours solid MoF3 after MoF6, by 0.09 eV an atom; and MoSi2 after SiH4, by 1.07 eV an atom. The model keeps such atoms on top, for another dose to remove, so a real film may be less pure, or that solid. In the model all sites are alike, and each fragment and top has the best place that was found, so on this face every site can act as the step's edge, and the terraces have no paths of their own. MoF4 or MoF5 leaves as fast as its vapour pressure in the model allows at 50 to 75 and 200 °C in r²SCAN+rVV10; 50 °C in optB88-vdW. That rate is an upper bound, and the pressure can be several powers of ten off, so any etching, onset or end of growth there is unsure. Up to 400 °C the film is etched as MoF4 in only some functionals (400 °C in RPBE), so that may be their error.", "rev-vdW-DF2": 375.0, "optB88-vdW": 375.0, "RPBE": 300.0}]}]}